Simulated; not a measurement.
{"series": "Clusters of 5 atoms on bare Si₀.₅Ge₀.₅(100), with buckled dimers (p(2×2))", "what_changes": "the metal", "about": "These values are gathered from the members' own records, and the series may have further members that aren't given here. A pair of members is compared in the methods that have both. The methods disagree on it if two put it in opposite orders, each by more than any stated margin, and it's otherwise too close to tell if one is within that margin. Signs are counted likewise. A percentage is null where the mean size is within the margin. Agreement between methods doesn't show that they're right.", "quantities": [{"quantity": "heaped less flat, for the whole cluster (positive if flat is lower), in eV", "methods_and_checks": ["Slab DFT in our DFT code, on the lowest flat and heaped clusters that a search with learned potentials and DFT found. Each semilocal method relaxed those, and any hybrid's or VASP's values are single points. A positive binding is a gain. One that breaks or much stretches a bond of the slab counts as reacted, and is used only where no other was found, or where most clusters react. A cluster is heaped if an atom sits on top of others, or stands over 1.2 Å above one and clearly further from the slab, so an upright one counts. Any other is called flat, and can be tilted, puckered or even three-dimensional. Either may be a saddle. This method missed our own marks against measurements. In r²SCAN+rVV10, dimers' binding on metals had a median error of 47% (0.09 eV; always guessing the measured median gives 34%), too strong in 6 of 14, with the right sign in 10 of 11 changes over 0.1 eV. Lone atoms' binding, nearly all on metals, had a median error of 26% (0.53 eV; always guessing the measured median gives 15%), too strong in 21 of 26, with the right sign in 48 of 62 changes over 0.1 eV. Whether the flat cluster of six is the lower gave the observed wetting in 50 of 59 pairs, and wrongly said 'wets' in 9 and 'does not wet' in 0, while guessing that metals alone are wetted gets 50. No nitride, silica or passivated face was among these. The search can miss a form's lowest cluster, and the slab, its mesh or a sheet's cell can be too small. A search of twice the effort from another seed, on 25 random pairs whose surface mostly stays intact, ended over 0.1 eV lower for 8 of 129 structures and as much higher for 1 (by at most 1.2 eV, or 11% of that one's binding against free atoms). It found 6 forms that the first hadn't, and missed 3. With a denser mesh (and a metal one layer thicker) or a wider sheet, the binding per atom of 12 clusters of four against free atoms moved by at most 0.09 eV (2%). Heaped less flat moved by at most 0.11 eV (10% of its mean size), but for one case whose new search missed the lowest heap, by 2.0 eV."], "members": [{"member": "Cu", "note": "Its heaped form reaches 2.5 Å deeper than the flat one, into the surface or a hollow of it, and so isn't a mound on top. Its own record lists doubts.", "r²SCAN+rVV10": -0.08, "PBEsol": -0.27, "rev-vdW-DF2": -0.04}, {"member": "Mo", "note": "Its flat form's atoms differ in height by 1.3 Å, so that form isn't a level layer. Its heaped form reaches 1.1 Å deeper than the flat one, into the surface or a hollow of it, and so isn't a mound on top. A reacted structure lies 1.4 eV lower in r²SCAN+rVV10. Its own record lists doubts.", "r²SCAN+rVV10": -1.09}]}, {"quantity": "binding per atom, against lone adatoms, in eV", "methods_and_checks": ["Slab DFT in our DFT code, on the lowest flat and heaped clusters that a search with learned potentials and DFT found. Each semilocal method relaxed those, and any hybrid's or VASP's values are single points. A positive binding is a gain. One that breaks or much stretches a bond of the slab counts as reacted, and is used only where no other was found, or where most clusters react. A cluster is heaped if an atom sits on top of others, or stands over 1.2 Å above one and clearly further from the slab, so an upright one counts. Any other is called flat, and can be tilted, puckered or even three-dimensional. Either may be a saddle. This method missed our own marks against measurements. In r²SCAN+rVV10, dimers' binding on metals had a median error of 47% (0.09 eV; always guessing the measured median gives 34%), too strong in 6 of 14, with the right sign in 10 of 11 changes over 0.1 eV. Lone atoms' binding, nearly all on metals, had a median error of 26% (0.53 eV; always guessing the measured median gives 15%), too strong in 21 of 26, with the right sign in 48 of 62 changes over 0.1 eV. Whether the flat cluster of six is the lower gave the observed wetting in 50 of 59 pairs, and wrongly said 'wets' in 9 and 'does not wet' in 0, while guessing that metals alone are wetted gets 50. No nitride, silica or passivated face was among these. The search can miss a form's lowest cluster, and the slab, its mesh or a sheet's cell can be too small. A search of twice the effort from another seed, on 25 random pairs whose surface mostly stays intact, ended over 0.1 eV lower for 8 of 129 structures and as much higher for 1 (by at most 1.2 eV, or 11% of that one's binding against free atoms). It found 6 forms that the first hadn't, and missed 3. With a denser mesh (and a metal one layer thicker) or a wider sheet, the binding per atom of 12 clusters of four against free atoms moved by at most 0.09 eV (2%). Heaped less flat moved by at most 0.11 eV (10% of its mean size), but for one case whose new search missed the lowest heap, by 2.0 eV."], "members": [{"member": "Cu", "note": "Its heaped form reaches 2.5 Å deeper than the flat one, into the surface or a hollow of it, and so isn't a mound on top. Its own record lists doubts.", "r²SCAN+rVV10": 0.44, "PBEsol": 0.56, "rev-vdW-DF2": 0.55}, {"member": "Mo", "note": "Its flat form's atoms differ in height by 1.3 Å, so that form isn't a level layer. Its heaped form reaches 1.1 Å deeper than the flat one, into the surface or a hollow of it, and so isn't a mound on top. A reacted structure lies 1.4 eV lower in r²SCAN+rVV10. Its own record lists doubts.", "r²SCAN+rVV10": 0.63}]}, {"quantity": "energy per atom over the bulk metal, in eV", "methods_and_checks": ["Slab DFT in our DFT code, on the lowest flat and heaped clusters that a search with learned potentials and DFT found. Each semilocal method relaxed those, and any hybrid's or VASP's values are single points. A positive binding is a gain. One that breaks or much stretches a bond of the slab counts as reacted, and is used only where no other was found, or where most clusters react. A cluster is heaped if an atom sits on top of others, or stands over 1.2 Å above one and clearly further from the slab, so an upright one counts. Any other is called flat, and can be tilted, puckered or even three-dimensional. Either may be a saddle. This method missed our own marks against measurements. In r²SCAN+rVV10, dimers' binding on metals had a median error of 47% (0.09 eV; always guessing the measured median gives 34%), too strong in 6 of 14, with the right sign in 10 of 11 changes over 0.1 eV. Lone atoms' binding, nearly all on metals, had a median error of 26% (0.53 eV; always guessing the measured median gives 15%), too strong in 21 of 26, with the right sign in 48 of 62 changes over 0.1 eV. Whether the flat cluster of six is the lower gave the observed wetting in 50 of 59 pairs, and wrongly said 'wets' in 9 and 'does not wet' in 0, while guessing that metals alone are wetted gets 50. No nitride, silica or passivated face was among these. The search can miss a form's lowest cluster, and the slab, its mesh or a sheet's cell can be too small. A search of twice the effort from another seed, on 25 random pairs whose surface mostly stays intact, ended over 0.1 eV lower for 8 of 129 structures and as much higher for 1 (by at most 1.2 eV, or 11% of that one's binding against free atoms). It found 6 forms that the first hadn't, and missed 3. With a denser mesh (and a metal one layer thicker) or a wider sheet, the binding per atom of 12 clusters of four against free atoms moved by at most 0.09 eV (2%). Heaped less flat moved by at most 0.11 eV (10% of its mean size), but for one case whose new search missed the lowest heap, by 2.0 eV."], "members": [{"member": "Cu", "note": "Its heaped form reaches 2.5 Å deeper than the flat one, into the surface or a hollow of it, and so isn't a mound on top. Its own record lists doubts.", "r²SCAN+rVV10": 0.62, "PBEsol": 0.6, "rev-vdW-DF2": 0.58}, {"member": "Mo", "note": "Its flat form's atoms differ in height by 1.3 Å, so that form isn't a level layer. Its heaped form reaches 1.1 Å deeper than the flat one, into the surface or a hollow of it, and so isn't a mound on top. A reacted structure lies 1.4 eV lower in r²SCAN+rVV10. Its own record lists doubts.", "r²SCAN+rVV10": 1.51}]}]}